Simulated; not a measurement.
{"formula": "MgP4", "space_group": "P4_12_12", "property": "band gap", "method": {"name": "HSE06, without phonons or spin–orbit coupling, but for the values that name the coupling", "program": "dft", "known_error": "In our tests on 150 semiconductors to which it gave 1 to 4 eV, HSE06 missed the measured gap by 0.3 eV on average, and was up to about 1 eV too narrow in ionic ones."}, "notes": ["HSE06's band edges were sought on its k-mesh, at points where the ground state's bands lie at or near their edges, and where its own levels pointed to a narrower gap. So a place that symmetry doesn't fix is usually taken from those bands, and is only rough.", "Coordinates of k are in the reciprocal axes of the conventional cell."], "structure": {"cell": {"a": 5.135, "c": 14.955}, "sites": [["Mg", "4a", 0.2019, 0.2019, 0], ["P", "8b", -0.0006, 0.0978, 0.6248], ["P", "8b", 0.0843, 0.6836, 0.8003]], "relaxed_in": "r²SCAN", "starting_structure": "a guess, made by putting other elements into another crystal's structure, and relaxing or resizing it with learned potentials"}, "values": {"band_gap_eV": 2.12, "gap_type": "indirect, but nearly direct", "valence_top_at": "Γ", "conduction_bottom_at": "near k = (0.08, 0.04, 0.25)", "least_direct_gap_eV": 2.13, "least_direct_gap_at": "near k = (0.08, 0.04, 0.25)", "band_gap_with_spin_orbit_eV": 2.12}, "ground_state": {"method": "r²SCAN", "program": "dft", "energy_above_hull_meV_per_atom": 0, "band_gap_eV": 1.67, "magnetic_order": "none"}, "notes_on_the_results": {"notes": ["At their nearest, the two edges' k-points lie 0.16 Å⁻¹ apart.", "Spin–orbit coupling doesn't change the gap in r²SCAN on this structure, and so is taken not to change HSE06's."]}, "run_times": {"this_property": ["HSE06 single point with band energies (20 atoms, 36 k-points, bands at 3 k-points): 42 s on 16 vCPUs (AMD EPYC).", "r²SCAN+SOC single point with band energies (20 atoms, 32 k-points, with a search for the band edges over many further k-points): 75 s on 16 vCPUs (AMD EPYC).", "Together these used 31 vCPU-minutes.", "Of these, the runs added for a study of the band edges with spin–orbit coupling (methods run: r²SCAN+SOC) used 20 vCPU-minutes.", "A calculation may also rest on runs that weren't added for it."]}}